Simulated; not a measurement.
{"formula": "Fr2Zn2Se3", "space_group": "C2/m", "property": "relaxed structure and formation energy", "method": {"name": "r²SCAN+rVV10", "program": "dft", "known_error": "On compounds with a large volume per atom in our tests, it missed measured formation enthalpies by 0.06 eV per atom and volumes by 1.7% on average."}, "notes": ["The values with spin–orbit coupling rest on a further run, with no atom moved. All the others leave it out.", "The hull is built from a list of measured and predicted phases of these elements, in the same method. Most of those were relaxed by a learned potential and then loosely by DFT, which in a few left the potential's cell as it was.", "A label such as Se1 counts that element's sites, in the structure's order.", "Our list of phases has no other structure of this formula, so none was compared.", "Nearly all the compounds of Fr from which the hull is built are copies of like elements' compounds, so a missing competing phase is likelier than usual.", "Francium has no stable isotope, so this crystal is radioactive.", "The gap in r²SCAN+rVV10 is typically 20 to 30% too narrow, by our tests."], "values": {"formation_energy_eV_per_atom": -1.057, "energy_above_hull_meV_per_atom": 64, "band_gap_eV": 1.57, "gap_is_direct": false, "least_direct_gap_eV": 1.6, "density_g_per_cm3": 6.22, "volume_Å3_per_atom": 31.04, "magnetic_order": "none", "formation_energy_with_spin_orbit_eV_per_atom": -1.059, "band_gap_with_spin_orbit_eV": 1.54, "least_direct_gap_with_spin_orbit_eV": 1.54, "dimensions_of_bonding": 3, "is_polar": false, "nearest_neighbours_Å": {"Zn–Se": 2.39, "Fr–Se": 3.48}, "neighbours": {"Fr": "7 Se at 3.48 to 4.01 Å", "Zn": "4 Se (1 at 2.39, 2 at 2.53 and 1 at 2.54 Å) [ZnSe₄ tetrahedron, angles 102 to 113°]", "Se1": "2 Zn at 2.39 Å (180° apart) and 4 Fr at 3.48 Å", "Se2": "3 Zn (2 at 2.53 and 1 at 2.54 Å) and 5 Fr (2 at 3.82, 2 at 3.86 and 1 at 4.01 Å)"}, "shortest_distances_of_other_pairs_Å": {"Zn–Zn": 3.18}, "lowest_mixture_of_other_formulas": [{"formula": "Fr2Zn3Se4", "space_group": "Ibam", "share_of_atoms": 0.643, "formation_energy_eV_per_atom": -1.077, "structure_is_by_analogy": true}, {"formula": "Fr2ZnSe2", "space_group": "Ibam", "share_of_atoms": 0.357, "formation_energy_eV_per_atom": -1.199, "structure_is_by_analogy": true}], "energy_above_that_mixture_meV_per_atom": 64}, "structure": {"cell": {"a": 13.786, "b": 4.193, "c": 9.048, "beta": 123.82}, "sites": [["Fr", "4i", 0.4242, 0, 0.6435], ["Zn", "4i", 0.1929, 0, 0.0619], ["Se", "2a", 0, 0, 0], ["Se", "4i", 0.1936, 0, 0.7816]], "relaxed_in": "r²SCAN+rVV10", "before_relaxation": {"source": "a guess, made by putting other elements into a known structure and scaling its cell", "space_group": "C2/m", "cell": {"a": 13.613, "b": 4.298, "c": 9.401, "beta": 122.34}, "sites": [["Fr", "4i", 0.4386, 0, 0.6762], ["Zn", "4i", 0.1914, 0, 0.0709], ["Se", "2a", 0, 0, 0], ["Se", "4i", 0.2105, 0, 0.8196]]}}, "notes_on_the_results": {"notes": ["DFT reaches this structure both by itself and after a learned potential has taken the relaxation's first steps. No distortion of lower symmetry was looked for, except any that an order of spins or orbitals brings, so the crystal may be unstable against one.", "Through its 4 Se, Zn shares edges with 2 Zn, and corners with 3 Zn (Zn–Se–Zn 112 to 180°). That count leaves out Fr.", "The formation energy is relative to bcc Fr (a calculated form, as the solid has never been made), hcp Zn and trigonal Se.", "No moments survive from a start with parallel spins.", "The band gap is indirect, from the zone-boundary point k = (1, 0, −0.5) to Γ. The least direct gap lies at Γ. Here k is in the reciprocal axes of the conventional cell."]}, "run_times": {"relaxation_and_ground_state": ["The learned potential PET-MAD, first guess at the structure, which DFT may not use (7 atoms): 11 s on 4 vCPUs (Intel Xeon).", "r²SCAN+rVV10 single point, 4 runs (7 atoms): from 33 s (36 k-points) to 87 s (48 k-points, spin-polarised) on 4 vCPUs (Intel Xeon), summing to 4.5 min.", "r²SCAN+rVV10 relaxation, 2 runs (7 atoms, 6 steps): 2.9 min (30 k-points) and 4.4 min (48 k-points) on 4 vCPUs (Intel Xeon).", "r²SCAN+rVV10 single point with band energies (7 atoms, 48 k-points, bands at 88 k-points): 11 s on 16 vCPUs (AMD EPYC).", "r²SCAN+rVV10 single point with band energies (7 atoms, 48 k-points, bands at 10 k-points): 39 s on 4 vCPUs (Intel Xeon).", "r²SCAN+rVV10+SOC single point with band energies (7 atoms, 36 k-points, bands at 8 k-points): 42 s on 16 vCPUs (Intel Xeon).", "Together these used 65 vCPU-minutes."]}}